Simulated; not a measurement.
{"material": "P2₁3 CoSi(100) on Fm-3m SnF₃(100)", "family": "metals on semiconductors and insulators", "design": {"substrate": "SnF3", "film": "CoSi", "fit": 1}, "method": "One abrupt interface between two stoichiometric slabs in vacuum, at 0 K, with the film strained to the substrate. Indices are on the axes of each space group's standard setting. Each crystal was relaxed beforehand in r²SCAN+rVV10 in VASP. The learned potential PET-MAD ranked its faces and endings, and with D3 chose the arrangement, and but for magnetic metals and some other magnets set the film's thinning and inner displacements and each slab's far face, which DFT holds as they are. r²SCAN+rVV10 in our DFT code (PAW, 480 eV, dipole correction) relaxed up to 6 Å on each side of the interface, and the same atoms of each slab alone, for up to three pairs of endings. The values are those of the pair with the highest work of separation less the cost of its two cuts, which is the potential's less what the bare slabs gain in DFT. Band edges are those of the unstrained bulk crystals in HSE06, plus any spin–orbit shift from r²SCAN in VASP, lined up by the atoms' potentials in each slab's middle, and followed to the interface along any field there.", "check_against_measurements": {"summary": "The barriers were compared with published measurements on 249 pairs, whatever face was measured and with a pair's two barriers related by its measured gap, and were 0.45 eV off for electrons and 0.53 for holes (root mean square), with the largest misses on wide gaps. Their differences between two substrates under one metal beat predicting none, though for electrons only narrowly without the gaps of over 5 eV, but those between two metals on one substrate didn't: they were 0.44 eV off against 0.38, though 70% of those measured at 0.2 eV or more had the right sign. The works were compared with those of 62 pairs, mostly from liquid drops on ceramics or glass and then raised by 28% (the median by which the solid metals' calculated surface energies exceed their liquids' measured surface tensions), and were 0.76 J/m² too high on average, most of all on nitrides, SiC and diamond, and their differences were worse than predicting none (1.04 against 0.54 J/m²). The dipole is unchecked. Where two metals' barriers were calculated to differ by 0.65 eV or more, the measured difference was typically a third of that, so a ranking of metals is the calculation's, and may not hold in real contacts. The 25 electron barriers that were calculated at 0.6 eV or less, with 1.5 eV or more for holes, were 0.5 eV too low on average. About a fifth of the library was added after this comparison: most of its magnets, ordered alloys and semimetals, every crystal of over 24 atoms, and those with Pr, Nd or a noble gas. Eleven electron barriers with those metals, seven of them Cr's, were then 0.77 eV off, or 0.43 without Cr on BN, which was 2.2 eV too low. Three more were stopped unfinished.", "properties": {"electron barrier": {"bar": "missed, with an error in a change of substrate of 0.63 eV, against a bar of 0.40 and 1.31 for predicting no change", "least_change_taken_as_resolved": "0.65 eV"}, "hole barrier": {"bar": "missed, with an error in a change of substrate of 0.80 eV, against a bar of 0.40 and 1.71 for predicting no change", "least_change_taken_as_resolved": "0.8 eV"}}, "failed": {"a barrier's change between two metals on one substrate": "an error of 0.44 eV, against a bar of 0.40 and 0.38 for predicting no change", "work of separation": "an error in a change of 1.04 J/m², against a bar of 0.45 and 0.54 for predicting no change"}}, "known_limit": "Against measurements of liquid metals on crystals with a gap, this method's works of separation did worse than predicting no change. They are those of ideal, clean faces, and can be many times the measured ones, above all on diamond, SiC and nitrides. Our DFT code often warns that a k-mesh, which is shifted off Γ, lacks the crystal's symmetry. For 107 bulk crystals with that warning, the HSE06 gaps were within 0.1 eV of VASP's. Its effect on the slabs is untested.", "warnings": ["Nothing tests how far the two crystals would react in time, or whether this interface could be grown. Other faces, endings or oxygen contents can give very different values."], "caution": "Some of these results are doubtful; see the notes after them.", "substrate": {"formula": "SnF3", "space_group": "Fm-3m", "lattice_lengths_A": [8.683, 8.683, 8.683], "face": "(100)", "cells_in_the_ending": 1, "outer_planes_before_relaxing": "F, Sn₂F₄ at 2.0 Å", "on_the_relaxed_bare_face": "each element's outermost atom lies at a depth of 0.0 Å for F and 1.7 Å for Sn", "hse06_gap_eV": 3.97, "r2scan_rvv10_gap_without_spin_orbit_coupling_eV": 3.2, "spin_orbit_coupling_included": true, "bare_ionisation_energy_eV": 8.16, "bare_electron_affinity_eV": 4.19}, "film": {"formula": "CoSi", "space_group": "P2_13", "lattice_lengths_A": [4.376, 4.376, 4.376], "face": "(100)", "cells_in_the_ending": 1, "outer_planes_before_relaxing": "CoSi, CoSi at 0.9 Å, CoSi at 2.2 Å", "on_the_relaxed_bare_face": "each element's outermost atom lies at a depth of 0.0 Å for Si and 0.0 Å for Co", "note": "The lattice lengths are the unstrained crystal's, and the bare levels the strained film's.", "bare_work_function_eV": 4.6}, "fit": "2 cells of CoSi(100) on 1 of SnF₃(100), with [01-1] along [011], in 37.7 Å² and 88 atoms; the film is strained by −0.8% and −0.8% in the plane and +0.9% along its normal", "values": {"electron_barrier_eV": 1.37, "hole_barrier_eV": 2.6, "work_of_separation_J_per_m2": 0.52, "shortest_distance_across_A": 1.95, "interface_dipole_eV": -0.96}, "standard_errors": {}, "definitions": {"electron_barrier_eV": "The substrate's conduction edge less the Fermi level.", "hole_barrier_eV": "The Fermi level less the substrate's valence edge.", "work_of_separation_J_per_m2": "The energy to part the interface into two relaxed slabs, with the film still strained.", "shortest_distance_across_A": "The shortest distance between an atom of the substrate and one of the film.", "interface_dipole_eV": "How far joining raises the film's levels against the substrate's, from where a common vacuum level puts them."}, "search": ["the learned potential PET-MAD, with D3's dispersion, relaxed 32 placings, and has a work of separation of 0.60 J/m² for this one", "SnF₃ ends, before relaxing and in one cell of its face, in F, Sn₂F₄ at 2.0 Å", "CoSi ends, before relaxing and in one cell of its face, in CoSi, CoSi at 0.9 Å, CoSi at 2.2 Å", "CoSi is chiral, and the search may have laid it in either hand"], "other_endings": [], "bonding": "shortest distance across 1.95 Å (Co–F, the film's atom first); contacts within 1.17 times their covalent radii and 0.7 Å of both atoms' shortest: Co–F 2.7 per nm² at 1.95 Å, Co–Sn 2.7 per nm² at 2.87 Å", "structure": {"cell_A": [[6.14, 0.0, 0.0], [0.0, 6.14, 0.0], [0.0, 0.0, 48.0]], "symbols": "F Sn Sn F F F F F F Sn Sn F F F F F F Sn Sn F F F F F F Sn Sn F F F F F F Sn Sn F F F F F Co Si Si Co Co Si Si Co Co Si Si Co Co Si Si Co Co Si Si Co Co Si Si Co Co Si Si Co Co Si Si Co Co Si Si Co Co Si Si Co Co Si Si Co Co Si Si Co", "substrate_atoms": 40, "positions_from_the_learned_potential_A": [[6.09, 0.2, 7.25], [6.13, 5.79, 9.08], [3.08, 2.63, 8.93], [4.72, 1.02, 9.58], [1.42, 4.4, 8.87], [4.71, 4.39, 8.91], [1.4, 1.03, 9.54], [0.01, 5.29, 11.0], [3.07, 3.05, 11.08], [3.07, 3.07, 13.11], [6.14, 0.0, 13.11], [1.67, 4.47, 13.11], [4.47, 1.67, 13.11], [1.67, 1.67, 13.11], [4.47, 4.47, 13.11], [3.07, 3.07, 15.09], [6.14, 0.0, 15.46], [0.0, 0.0, 17.45], [3.07, 3.07, 17.45], [4.74, 1.4, 17.45], [1.4, 4.74, 17.45], [4.74, 4.74, 17.45], [1.4, 1.4, 17.45], [0.0, 0.0, 19.43], [3.07, 3.07, 19.81], [3.07, 3.07, 21.79], [0.0, 0.0, 21.79], [1.67, 4.47, 21.79], [4.47, 1.67, 21.79], [1.67, 1.67, 21.79], [4.47, 4.47, 21.79], [3.08, 3.13, 23.8], [1.33, 5.9, 23.8], [0.56, 0.11, 25.55], [3.5, 3.22, 26.21], [5.42, 1.4, 24.84], [1.87, 4.89, 26.28], [5.36, 4.77, 25.53], [1.95, 1.51, 25.93], [5.95, 0.58, 27.3], [1.35, 4.03, 40.68], [0.38, 1.92, 40.75], [2.92, 2.53, 40.09], [5.03, 3.45, 39.86], [1.09, 2.51, 38.58], [5.05, 1.56, 38.59], [5.64, 4.06, 37.77], [0.44, 0.11, 37.69], [1.34, 4.07, 36.43], [0.45, 1.95, 36.39], [2.94, 2.53, 35.57], [5.05, 3.41, 35.52], [1.1, 2.52, 34.23], [5.05, 1.57, 34.19], [5.63, 4.06, 33.38], [0.45, 0.1, 33.32], [1.34, 4.07, 32.07], [0.45, 1.95, 32.0], [2.95, 2.55, 31.17], [5.07, 3.42, 31.19], [1.09, 2.56, 29.91], [5.04, 1.6, 29.74], [5.68, 4.1, 29.03], [0.51, 0.13, 29.05], [4.42, 0.96, 40.68], [3.45, 4.99, 40.75], [5.99, 5.6, 40.09], [1.96, 0.38, 39.86], [4.16, 5.58, 38.58], [1.98, 4.63, 38.59], [2.57, 1.0, 37.77], [3.51, 3.18, 37.69], [4.41, 1.0, 36.43], [3.52, 5.02, 36.39], [6.01, 5.6, 35.57], [1.98, 0.34, 35.52], [4.17, 5.59, 34.23], [1.98, 4.64, 34.19], [2.56, 0.99, 33.38], [3.52, 3.17, 33.33], [4.4, 1.0, 32.06], [3.51, 5.02, 31.99], [6.02, 5.6, 31.17], [1.99, 0.35, 31.15], [4.14, 5.61, 29.9], [2.0, 4.66, 29.62], [2.62, 1.07, 29.02], [3.58, 3.16, 28.96]], "relaxed_positions_A": [[6.09, 0.2, 7.25], [6.13, 5.79, 9.08], [3.08, 2.63, 8.93], [4.72, 1.02, 9.58], [1.42, 4.4, 8.87], [4.71, 4.39, 8.91], [1.4, 1.03, 9.54], [0.01, 5.29, 11.0], [3.07, 3.05, 11.08], [3.07, 3.07, 13.11], [6.14, 0.0, 13.11], [1.67, 4.47, 13.11], [4.47, 1.67, 13.11], [1.67, 1.67, 13.11], [4.47, 4.47, 13.11], [3.07, 3.07, 15.09], [6.14, 0.0, 15.46], [0.0, 0.0, 17.45], [3.07, 3.07, 17.45], [4.74, 1.4, 17.45], [1.4, 4.74, 17.45], [4.74, 4.74, 17.45], [1.4, 1.4, 17.45], [0.0, 0.0, 19.43], [3.07, 3.07, 19.81], [3.07, 3.07, 21.79], [0.0, 0.0, 21.79], [1.67, 4.47, 21.79], [4.47, 1.67, 21.79], [1.67, 1.67, 21.79], [4.47, 4.47, 21.79], [3.07, 3.13, 23.81], [1.39, 6.02, 23.74], [0.58, 0.1, 25.48], [3.49, 3.19, 26.1], [5.46, 1.44, 24.83], [1.89, 4.83, 26.14], [5.38, 4.8, 25.29], [1.98, 1.51, 25.9], [6.0, 0.48, 27.26], [1.33, 4.01, 40.72], [0.36, 1.91, 40.79], [2.9, 2.52, 40.13], [5.01, 3.43, 39.9], [1.07, 2.5, 38.62], [5.03, 1.55, 38.63], [5.61, 4.05, 37.81], [0.42, 0.09, 37.73], [1.32, 4.05, 36.47], [0.43, 1.94, 36.43], [2.91, 2.52, 35.62], [5.03, 3.4, 35.56], [1.08, 2.51, 34.28], [5.03, 1.56, 34.23], [5.62, 4.05, 33.42], [0.43, 0.08, 33.36], [1.33, 4.06, 32.08], [0.44, 1.93, 32.02], [2.94, 2.54, 31.19], [5.05, 3.41, 31.2], [1.08, 2.55, 29.91], [5.04, 1.58, 29.75], [5.67, 4.09, 29.08], [0.51, 0.1, 29.06], [4.4, 0.94, 40.72], [3.43, 4.98, 40.79], [5.97, 5.59, 40.13], [1.94, 0.36, 39.9], [4.14, 5.57, 38.62], [1.96, 4.62, 38.63], [2.54, 0.98, 37.81], [3.49, 3.16, 37.73], [4.39, 0.98, 36.47], [3.5, 5.01, 36.43], [5.98, 5.59, 35.62], [1.96, 0.33, 35.56], [4.15, 5.58, 34.28], [1.96, 4.63, 34.23], [2.54, 0.97, 33.41], [3.5, 3.15, 33.37], [4.38, 0.98, 32.07], [3.49, 5.0, 32.02], [6.01, 5.59, 31.2], [1.97, 0.34, 31.15], [4.13, 5.59, 29.9], [2.01, 4.63, 29.64], [2.62, 1.05, 29.04], [3.58, 3.14, 28.96]], "largest_force_eV_per_A": 0.011}, "notes_on_the_results": {"warnings": ["The joined cell has rearranged, moving an atom of F in SnF₃ by 1.5 Å, and another search could end elsewhere.", "In the joined cell, through much of the slab of SnF₃, some distances between neighbours have changed by about 0.8 Å beyond any strain, so it may no longer have the structure that is named."]}, "run_times": ["structure search with the learned potential PET-MAD and D3 (88 atoms): 189 s on 16 vCPUs (AMD EPYC).", "r²SCAN+rVV10 potentials and edges of a bulk crystal in our DFT code (8 atoms): 5 s on 16 vCPUs (AMD EPYC).", "HSE06 band edges of a bulk crystal in our DFT code (8 atoms): 7 s on 16 vCPUs (AMD EPYC).", "r²SCAN+rVV10 relaxation of a slab in our DFT code, 3 runs (40 to 88 atoms): 87 to 791 s each on 16 vCPUs (Intel Xeon).", "r²SCAN+rVV10 single point of a slab in our DFT code, 3 runs (40 to 88 atoms): 50 to 259 s each on 16 vCPUs (Intel Xeon)."]}